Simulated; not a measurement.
{"formula": "CaY3Si8", "space_group": "P-4m2", "property": "Bader charges", "method": {"name": "r²SCAN, with Bader's analysis of the density", "program": "our DFT code", "known_error": "In our tests on over 100 crystals, our DFT code's and VASP's mean charges of an element differed by 0.01 e in the median, and by about 0.3 e at most, in perchlorates, where our DFT code's match a calculation with all the electrons."}, "notes": ["Sites are numbered by element in the order of the structure's list, and are given only where an element's atoms differ by 0.05 e or more.", "A Bader charge is not an oxidation state: in a salt it's usually smaller, and in an alloy it also counts how the atoms share the space.", "Our own script averages the atoms' charges, and gives any maximum of the density on a bond between two like atoms of a non-metal or metalloid to those atoms.", "Electrons between the atoms, as in an electride, count as an atom's unless the density has a maximum there."], "values": {"mean_charges_e": {"Ca": 1.35, "Y": 1.64, "Si": -0.78}, "charges_of_unlike_sites_e": {"Si1": -0.82, "Si2": -0.75, "Si3": -0.82, "Si4": -0.74}, "mean_basin_volumes_Å3": {"Ca": 13.5, "Y": 16.2, "Si": 21.7}}, "structure": {"cell": {"a": 4.217, "c": 13.266}, "sites": [["Ca", "1a", 0, 0, 0], ["Y", "1c", 0.5, 0.5, 0.5], ["Y", "2g", 0, 0.5, 0.2504], ["Si", "2e", 0, 0, 0.4139], ["Si", "2f", 0.5, 0.5, 0.0874], ["Si", "2g", 0, 0.5, 0.6631], ["Si", "2g", 0, 0.5, 0.8347]], "relaxed_in": "r²SCAN", "starting_structure": "a guess, made by putting other elements into another crystal's structure, and relaxing or resizing it with learned potentials"}, "ground_state": {"method": "r²SCAN", "program": "our DFT code", "energy_above_hull_meV_per_atom": 66, "magnetic_order": "none"}, "run_times": {"this_property": ["Our DFT code, r²SCAN single point with Bader charges (12 atoms, 392 k-points): 25 s on 4 vCPUs (Intel Xeon)."]}}